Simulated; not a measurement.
{"formula": "TlSbB2O6", "space_group": "Cc", "property": "Bader charges", "method": {"name": "r²SCAN, with Bader's analysis of the density", "program": "our DFT code", "known_error": "In our tests on over 100 crystals, our DFT code's and VASP's mean charges of an element differed by 0.01 e in the median, and by about 0.3 e at most, in perchlorates, where our DFT code's match a calculation with all the electrons."}, "notes": ["Sites are numbered by element in the order of the structure's list, and are given only where an element's atoms differ by 0.05 e or more.", "A Bader charge is not an oxidation state: in a salt it's usually smaller, and in an alloy it also counts how the atoms share the space.", "Our own script averages the atoms' charges, and gives any maximum of the density on a bond between two like atoms of a non-metal or metalloid to those atoms.", "The values leave out spin–orbit coupling.", "The remaining notes are on the crystal's structure and ground state.", "The gap in r²SCAN is typically 20 to 30% too narrow, by our tests."], "structure": {"cell": {"a": 11.625, "b": 7.185, "c": 7.426, "beta": 124.56}, "sites": [["Tl", "4a", 0, 0.0099, 0], ["Sb", "4a", 0.0933, 0.4857, 0.8306], ["B", "4a", 0.295, 0.1349, -0.0008], ["B", "4a", 0.3257, 0.2051, 0.5864], ["O", "4a", 0.0942, 0.4172, 0.0854], ["O", "4a", 0.1976, 0.2594, 0.8565], ["O", "4a", 0.2493, 0.0501, 0.4677], ["O", "4a", 0.2697, 0.3783, 0.5309], ["O", "4a", 0.4288, 0.1841, 0.1527], ["O", "4a", 0.4614, 0.1941, 0.7643]], "relaxed_in": "r²SCAN", "starting_structure": "a guess, made by putting other elements into another crystal's structure, and relaxing or resizing it with learned potentials"}, "values": {"mean_charges_e": {"Tl": 0.84, "Sb": 3.2, "B": 2.42, "O": -1.48}, "charges_of_unlike_sites_e": {"O1": -1.29, "O2": -1.5, "O3": -1.65, "O4": -1.49, "O5": -1.49, "O6": -1.48}, "mean_basin_volumes_Å3": {"Tl": 26.5, "Sb": 8.7, "B": 1.6, "O": 14.9}}, "ground_state": {"method": "r²SCAN", "program": "our DFT code", "energy_above_hull_meV_per_atom": 2, "magnetic_order": "none"}, "run_times": {"this_property": ["Our DFT code, r²SCAN single point with Bader charges (20 atoms, 144 k-points): 10 s on 16 vCPUs (AMD EPYC)."]}}